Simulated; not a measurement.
{"formula": "FrAcF4", "space_group": "P4/mmm", "property": "relaxed structure and formation energy", "method": {"name": "r²SCAN", "program": "our DFT code", "known_error": "On oxides and halides in our tests, it missed measured formation enthalpies by 0.07 eV per atom and volumes by 1% on average."}, "notes": ["A learned potential took the relaxation's first steps, and DFT finished it. No distortion of lower symmetry was looked for, except any that an order of spins or orbitals brings, so the crystal may be unstable against one.", "The values with spin–orbit coupling rest on a further run, with no atom moved. All the others leave it out.", "The hull is built from a list of measured and predicted phases of these elements, in the same method. Most of those were relaxed by a learned potential and then loosely by DFT, which in a few left the potential's cell as it was.", "The formation energy is relative to bcc Fr (a calculated form, as the solid has never been made), fcc Ac and F₂ molecules.", "Our list of phases has no other structure of this formula, so none was compared.", "Nearly all the compounds of Fr from which the hull is built are copies of like elements' compounds, so a missing competing phase is likelier than usual.", "The gap of a halide in r²SCAN is typically 25 to 35% too narrow, by our tests.", "With spin–orbit coupling a gap in r²SCAN is usually too narrow, so it needn't be nearer the real one than the gap without."], "values": {"formation_energy_eV_per_atom": -3.961, "energy_above_hull_meV_per_atom": 10, "band_gap_eV": 6.21, "gap_is_direct": false, "least_direct_gap_eV": 6.35, "density_g_per_cm3": 6.7, "volume_Å3_per_atom": 21.74, "magnetic_order": "none", "formation_energy_with_spin_orbit_eV_per_atom": -3.959, "band_gap_with_spin_orbit_eV": 6.03, "least_direct_gap_with_spin_orbit_eV": 6.16, "dimensions_of_bonding": 3, "is_polar": false, "nearest_neighbours_Å": {"Ac–F": 2.53, "Fr–F": 3.08}, "neighbours": {"Fr": "8 F at 3.08 Å", "Ac": "8 F at 2.53 Å [AcF₈ cube]", "F": "2 Ac at 2.53 Å (115° apart) and 2 Fr at 3.08 Å"}, "lowest_mixture_of_other_formulas": [{"formula": "Fr2AcF5", "space_group": "Pnma", "share_of_atoms": 0.667, "formation_energy_eV_per_atom": -3.668, "structure_is_by_analogy": true}, {"formula": "AcF3", "space_group": "P6_3cm", "share_of_atoms": 0.333, "formation_energy_eV_per_atom": -4.577, "structure_is_by_analogy": true}], "energy_above_that_mixture_meV_per_atom": 10}, "structure": {"cell": {"a": 4.261, "c": 7.183}, "sites": [["Fr", "1a", 0, 0, 0], ["Ac", "1d", 0.5, 0.5, 0.5], ["F", "4i", 0, 0.5, 0.3095]], "relaxed_in": "r²SCAN", "before_relaxation": {"source": "a guess, made by putting other elements into another crystal's structure, with its cell estimated from like compounds, by learned potentials and a fit to DFT's volumes", "space_group": "P4/mmm", "cell": {"a": 4.294, "c": 7.073}, "sites": [["Fr", "1a", 0, 0, 0], ["Ac", "1d", 0.5, 0.5, 0.5], ["F", "4i", 0, 0.5, 0.3065]]}}, "repeats": [{"of": "relaxation and ground state", "report": ["VASP relaxed FrAcF₄ again in r²SCAN, from our DFT code's structure but with its own starting spins, with VASP's own PAW files and energies of the elements. Our DFT code's values are in brackets.", "It has space group P4/mmm, with a = 4.258 Å (4.261 Å), c = 7.187 Å (7.183 Å).", "Formation energy: −3.971 eV per atom (−3.961).", "Volume: 21.72 Å³ per atom (21.74).", "Gap: 6.21 eV (6.21)."], "run_times": {"this_calculation": ["The learned potential PET-OMat, finite-difference Hessian to precondition DFT's relaxation (6 atoms): 8 s on 4 vCPUs (AMD EPYC)."]}}], "notes_on_the_results": {"notes": ["Through its 8 F, Ac shares edges with 4 Ac. That count leaves out Fr.", "The relaxed crystal is itself among the listed phases, one built by analogy with a form of CsAcF₄.", "Francium and actinium have no stable isotopes, so this crystal is radioactive.", "No moments survive from a start with parallel spins.", "The band gap is indirect, from X to Γ. The least direct gap lies at Γ."]}, "run_times": {"relaxation_and_ground_state": ["The learned potential PET-MAD, first guess at the structure, which DFT may not use (6 atoms): 12 s on 4 vCPUs (AMD EPYC).", "Our DFT code, r²SCAN single point, 3 runs (6 atoms): from 6 s (75 k-points) to 16 s (64 k-points, spin-polarised) on 4 vCPUs (Intel Xeon), summing to 32 s.", "Our DFT code, r²SCAN relaxation (6 atoms, 64 k-points, 6 steps): 29 s on 4 vCPUs (Intel Xeon).", "Our DFT code, r²SCAN single point with band energies, 2 runs (6 atoms, 64 k-points): 6 s (bands at 7 k-points) and 15 s (bands at 64 k-points) on 4 vCPUs (Intel Xeon).", "Our DFT code, r²SCAN+SOC single point with band energies (6 atoms, 75 k-points, bands at 10 k-points): 34 s on 4 vCPUs (Intel Xeon).", "Our DFT code, r²SCAN+SOC single point with band energies (6 atoms, 75 k-points, with a search for the band edges over many further k-points): 49 s on 16 vCPUs (Intel Xeon).", "Together these used 22 vCPU-minutes."]}}